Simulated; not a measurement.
{"formula": "Ni8RhSe8", "space_group": "Fm-3m", "property": "magnetic ground state among collinear orders", "method": {"name": "r²SCAN", "program": "dft", "known_error": "On metals of V to Ni other than oxides and halides in our tests, it told rightly whether a magnet has a net moment or is an antiferromagnet in 82 of 96, made strong magnets' net moments 14% too large on average, and gave moments to 13 of 22 that have no magnetic order. Its competing phases and elements may have used any of our builds. Put on one zero, their energies agreed within 0.13 meV per atom in nine of ten, but about one magnetic run in fifty ended in another state."}, "notes": ["The moments are spins alone, and a site's is that within a sphere whose radius is about 0.4 of its atom's shortest bond.", "A label such as Se2 counts that element's sites, in the structure's order.", "The polarisation is averaged over about 0.1 eV.", "Moments that are too large can reverse the polarisation's sign, as they do in iron.", "In our tests r²SCAN made most magnetic metals' net moments too large, a few by over half. A weak moment can be several times too large, and even a large one may not be real."], "caution": "Some of these results are doubtful; see the notes after them.", "structure": {"cell": {"a": 10.498}, "sites": [["Ni", "32f", 0.3762, 0.3762, 0.3762], ["Rh", "4a", 0, 0, 0], ["Se", "8c", 0.25, 0.25, 0.25], ["Se", "24e", 0.2408, 0, 0]], "relaxed_in": "r²SCAN", "starting_structure": "a guess, made by putting other elements into another crystal's structure, and relaxing or resizing it with learned potentials"}, "values": {"magnetic_order": "ferromagnetic", "kind_of_order_is_decided_in_this_method": false, "net_moment_μB_per_formula_unit": 2.45, "magnetisation_T": 0.099, "site_moments_μB": {"Ni": 0.23, "Rh": 0.18, "Se2": 0.04}, "spin_polarisation_at_fermi_level_percent": 43, "list_of_orders": [{"order": "parallel spins", "energy_meV_per_magnetic_atom": 0}, {"order": "spins opposed in 2/3 of the Ni–Ni pairs at 3.75 Å (no moment on Rh)", "energy_meV_per_magnetic_atom": 0.4}, {"order": "no moments", "energy_meV_per_magnetic_atom": 6.5}]}, "ground_state": {"method": "r²SCAN", "program": "dft", "energy_above_hull_meV_per_atom": 8}, "notes_on_the_results": {"notes": ["By their coarse meshes of k-points, the list's energies can be several meV off.", "The magnetic order is undecided, since the lowest states are too close to rank with confidence. One of them has opposed spins and no net moment, and the values are for another. DFT often gives a metal weak moments that the real one lacks, so this one's may not be real.", "This is the lowest state found from 25 collinear starts. The list's distances and energies, per Ni or Rh atom, are from rougher runs with fewer k-points, on the structure relaxed from parallel spins. With the full k-points, and relaxed only where that promised a gain, the best other state lies 2.0 meV per Ni or Rh atom higher."]}}